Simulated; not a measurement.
{"material": "Pca2₁ PtGeSe(010) on P4/nmm LaOF(001)", "family": "junctions of semiconductors and insulators", "design": {"substrate": "LaOF", "film": "PtGeSe", "fit": 1}, "method": "One abrupt interface between two stoichiometric slabs in vacuum, at 0 K, with the film strained to the substrate. Indices are on the axes of each space group's standard setting. Each crystal was relaxed beforehand in r²SCAN+rVV10 in VASP. The learned potential PET-MAD ranked its faces and endings, and with D3 chose the arrangement, and but for magnetic metals and some other magnets set the film's thinning and inner displacements and each slab's far face, which DFT holds as they are. r²SCAN+rVV10 in our DFT code (PAW, 480 eV, dipole correction) relaxed up to 6 Å on each side of the interface, and the same atoms of each slab alone, for up to three pairs of endings. The values are those of the pair with the highest work of separation less the cost of its two cuts, which is the potential's less what the bare slabs gain in DFT. Band edges are those of the unstrained bulk crystals in HSE06, plus any spin–orbit shift from r²SCAN in VASP, lined up by the atoms' potentials in each slab's middle, and followed to the interface along any field there.", "check_against_measurements": {"summary": "The valence offsets were compared with published measurements on 103 pairs, whatever face was measured, and the conduction offsets on 40, many of them derived from measured gaps. They were 0.91 and 0.93 eV off (root mean square). Half of the valence offsets were within 0.38 eV, but 19 missed by over 1 eV, and the worst by 3.9 eV. Sorted afterwards, those with a face that is said to be made neutral by a partly filled plane, or with a warning of a field, did no better than predicting no change, and those with a gap of over 6 eV were about 1.2 eV off. The work and the dipole are unchecked. About a fifth of the library was added after this comparison: most of its magnets, ordered alloys and semimetals, every crystal of over 24 atoms, and those with Pr, Nd or a noble gas.", "properties": {"valence offset": {"bar": "missed, with a mean error in a change of 0.92 eV, against a bar of 0.35 and 1.76 for predicting no change", "least_change_taken_as_resolved": "0.95 eV"}, "conduction offset": {"bar": "missed, with a mean error in a change of 0.70 eV, against a bar of 0.35 and 1.42 for predicting no change", "least_change_taken_as_resolved": "0.95 eV"}}}, "warnings": ["Nothing tests how far the two crystals would react in time, or whether this interface could be grown. Other faces, endings or oxygen contents can give very different values."], "caution": "Some of these results are doubtful; see the notes after them.", "substrate": {"formula": "LaOF", "space_group": "P4/nmm", "lattice_lengths_A": [4.059, 4.059, 5.797], "face": "(001)", "cells_in_the_ending": 1, "outer_planes_before_relaxing": "F, La at 1.6 Å, O₂ at 2.9 Å (the cut goes through a plane of F₂, and leaves it partly filled, with F)", "on_the_relaxed_bare_face": "each element's outermost atom lies at a depth of 0.0 Å for F, 1.3 Å for La and 2.5 Å for O", "hse06_gap_eV": 6.39, "r2scan_rvv10_gap_without_spin_orbit_coupling_eV": 5.02, "spin_orbit_coupling_included": true, "bare_ionisation_energy_eV": 7.66, "bare_electron_affinity_eV": 1.26}, "film": {"formula": "PtGeSe", "space_group": "Pca2_1", "lattice_lengths_A": [6.037, 6.093, 6.01], "face": "(010)", "cells_in_the_ending": 1, "outer_planes_before_relaxing": "Se₂, Pt₂ at 0.8 Å, Ge₂ at 1.5 Å, Ge₂ at 3.0 Å", "on_the_relaxed_bare_face": "each element's outermost atom lies at a depth of 0.0 Å for Se, 1.0 Å for Pt and 1.7 Å for Ge", "note": "The lattice lengths are the unstrained crystal's, and the bare levels the strained film's.", "hse06_gap_eV": 0.9, "r2scan_rvv10_gap_without_spin_orbit_coupling_eV": 0.67, "spin_orbit_coupling_included": true, "bare_ionisation_energy_eV": 5.85, "bare_electron_affinity_eV": 4.95}, "fit": "1 cell of PtGeSe(010) on 2 of LaOF(001), with [100] along [110], in 32.9 Å² and 96 atoms; the film is strained by −4.5% and −4.9% in the plane and +3.5% along its normal", "values": {"valence_offset_eV": 2.19, "conduction_offset_eV": -3.3, "work_of_separation_J_per_m2": 0.8, "shortest_distance_across_A": 2.35, "interface_dipole_eV": 0.39, "alignment": "straddling (type I), with the lower conduction edge in PtGeSe and the higher valence edge in PtGeSe"}, "standard_errors": {}, "definitions": {"valence_offset_eV": "The film's valence edge less the substrate's.", "conduction_offset_eV": "The film's conduction edge less the substrate's.", "work_of_separation_J_per_m2": "The energy to part the interface into two relaxed slabs, with the film still strained.", "shortest_distance_across_A": "The shortest distance between an atom of the substrate and one of the film.", "interface_dipole_eV": "How far joining raises the film's levels against the substrate's, from where a common vacuum level puts them."}, "search": ["the learned potential PET-MAD, with D3's dispersion, relaxed 32 placings, and has a work of separation of 0.87 J/m² for this one", "LaOF ends, before relaxing and in one cell of its face, in F, La at 1.6 Å, O₂ at 2.9 Å (the cut goes through a plane of F₂, and leaves it partly filled, with F)", "PtGeSe ends, before relaxing and in one cell of its face, in Se₂, Pt₂ at 0.8 Å, Ge₂ at 1.5 Å, Ge₂ at 3.0 Å"], "other_endings": [], "bonding": "shortest distance across 2.35 Å (Pt–F, the film's atom first); contacts within 1.17 times their covalent radii and 0.7 Å of both atoms' shortest: Se–La 12.1 per nm² at 3.23–3.69 Å", "structure": {"cell_A": [[4.059, 4.059, 0.0], [-4.059, 4.059, 0.0], [0.0, 0.0, 61.44]], "symbols": "F La O O La F F La O O La F F La O O La F F La O O La F F La O O La F F La O O La F F La O O La F F La O O La F Se Se Pt Pt Ge Ge Ge Ge Pt Pt Se Se Se Se Pt Pt Ge Ge Ge Ge Pt Pt Se Se Se Se Pt Pt Ge Ge Ge Ge Pt Pt Se Se Se Se Pt Pt Ge Ge Ge Ge Pt Pt Se Se", "substrate_atoms": 48, "positions_from_the_learned_potential_A": [[-4.03, 4.06, 6.83], [-0.0, 2.02, 8.18], [-0.0, 0.0, 9.58], [-2.03, 6.09, 9.34], [-2.03, 4.06, 10.72], [0.0, 0.0, 12.38], [2.03, 2.03, 12.38], [0.0, 2.03, 14.02], [0.0, 0.0, 15.28], [2.03, 2.03, 15.28], [-2.03, 4.06, 16.53], [0.0, 0.0, 18.17], [2.03, 2.03, 18.17], [0.0, 2.03, 19.82], [0.0, 0.0, 21.07], [2.03, 2.03, 21.07], [-2.03, 4.06, 22.33], [0.0, 0.0, 23.97], [2.03, 2.03, 23.97], [-0.0, 2.03, 25.63], [4.04, 4.06, 26.96], [-2.04, 6.07, 26.81], [-2.04, 4.07, 28.13], [-1.63, 6.21, 29.55], [0.03, 4.06, 6.83], [-0.0, 6.08, 8.18], [-0.0, 4.06, 9.58], [2.03, 6.09, 9.34], [2.02, 4.06, 10.72], [0.0, 4.06, 12.38], [-2.03, 2.03, 12.38], [-0.0, 6.09, 14.02], [0.0, 4.06, 15.28], [-2.03, 2.03, 15.28], [2.03, 4.06, 16.53], [0.0, 4.06, 18.17], [-2.03, 2.03, 18.17], [-0.0, 6.09, 19.82], [0.0, 4.06, 21.07], [-2.03, 2.03, 21.07], [2.03, 4.06, 22.33], [0.0, 4.06, 23.97], [-2.03, 2.03, 23.97], [-0.0, 6.09, 25.65], [0.01, 4.06, 26.96], [-2.01, 2.06, 26.81], [2.02, 4.06, 28.16], [1.48, 5.97, 29.51], [1.58, 5.69, 54.61], [2.39, 2.46, 54.61], [3.54, 4.51, 53.6], [-0.48, 4.55, 53.6], [-2.52, 3.4, 52.96], [0.64, 2.5, 52.96], [2.65, 4.52, 51.39], [-0.48, 5.44, 51.39], [1.55, 6.5, 50.66], [1.59, 2.48, 50.66], [-3.62, 4.5, 49.82], [-0.47, 3.59, 49.82], [1.58, 5.62, 48.19], [-1.59, 6.51, 48.19], [-0.43, 0.44, 47.36], [-0.46, 4.45, 47.36], [-2.49, 3.39, 46.59], [0.64, 2.46, 46.6], [2.67, 4.49, 45.12], [-0.46, 5.42, 45.12], [1.56, 6.48, 44.35], [1.6, 2.47, 44.35], [-3.62, 4.49, 43.52], [-0.45, 3.59, 43.53], [1.58, 5.62, 41.88], [-1.59, 6.51, 41.88], [-0.43, 0.44, 41.05], [-0.46, 4.45, 41.06], [-2.49, 3.39, 40.29], [0.64, 2.46, 40.29], [2.67, 4.49, 38.81], [-0.46, 5.42, 38.81], [1.56, 6.48, 38.04], [1.6, 2.47, 38.04], [-3.62, 4.49, 37.22], [-0.45, 3.59, 37.22], [1.57, 5.63, 35.58], [-1.59, 6.52, 35.58], [-0.44, 0.44, 34.76], [-0.47, 4.47, 34.75], [-2.5, 3.41, 34.01], [0.62, 2.47, 34.01], [2.63, 4.51, 32.5], [-0.47, 5.42, 32.48], [1.55, 6.54, 31.81], [1.56, 2.45, 31.81], [0.34, 0.43, 30.89], [-0.42, 3.63, 30.89]], "relaxed_positions_A": [[-4.03, 4.06, 6.83], [-0.0, 2.02, 8.18], [-0.0, 0.0, 9.58], [-2.03, 6.09, 9.34], [-2.03, 4.06, 10.72], [0.0, 0.0, 12.38], [2.03, 2.03, 12.38], [0.0, 2.03, 14.02], [0.0, 0.0, 15.28], [2.03, 2.03, 15.28], [-2.03, 4.06, 16.53], [0.0, 0.0, 18.17], [2.03, 2.03, 18.17], [0.0, 2.03, 19.82], [0.0, 0.0, 21.07], [2.03, 2.03, 21.07], [-2.03, 4.06, 22.33], [0.0, 0.0, 23.97], [2.03, 2.03, 23.97], [0.0, 2.04, 25.61], [4.05, 4.07, 26.95], [-2.04, 6.07, 26.81], [-2.03, 4.07, 28.11], [-1.7, 6.23, 29.58], [0.03, 4.06, 6.83], [-0.0, 6.08, 8.18], [-0.0, 4.06, 9.58], [2.03, 6.09, 9.34], [2.02, 4.06, 10.72], [0.0, 4.06, 12.38], [-2.03, 2.03, 12.38], [0.0, 6.09, 14.02], [0.0, 4.06, 15.28], [-2.03, 2.03, 15.28], [2.03, 4.06, 16.53], [0.0, 4.06, 18.17], [-2.03, 2.03, 18.17], [0.0, 6.09, 19.82], [0.0, 4.06, 21.07], [-2.03, 2.03, 21.07], [2.03, 4.06, 22.33], [0.0, 4.06, 23.97], [-2.03, 2.03, 23.97], [0.0, 6.09, 25.63], [0.01, 4.07, 26.95], [-2.01, 2.06, 26.8], [2.03, 4.07, 28.14], [1.51, 5.96, 29.53], [1.56, 5.68, 54.61], [2.38, 2.44, 54.61], [3.53, 4.5, 53.6], [-0.49, 4.54, 53.6], [-2.54, 3.39, 52.96], [0.62, 2.49, 52.96], [2.64, 4.5, 51.39], [-0.5, 5.43, 51.39], [1.54, 6.49, 50.65], [1.57, 2.47, 50.65], [-3.63, 4.49, 49.82], [-0.48, 3.58, 49.82], [1.57, 5.61, 48.19], [-1.6, 6.5, 48.19], [-0.44, 0.43, 47.36], [-0.48, 4.44, 47.36], [-2.5, 3.38, 46.59], [0.63, 2.45, 46.6], [2.66, 4.47, 45.12], [-0.48, 5.41, 45.12], [1.55, 6.47, 44.35], [1.59, 2.46, 44.35], [-3.63, 4.47, 43.52], [-0.46, 3.58, 43.53], [1.57, 5.61, 41.88], [-1.6, 6.5, 41.88], [-0.44, 0.43, 41.05], [-0.48, 4.44, 41.06], [-2.5, 3.38, 40.29], [0.63, 2.45, 40.29], [2.66, 4.47, 38.81], [-0.48, 5.41, 38.81], [1.55, 6.47, 38.04], [1.59, 2.46, 38.04], [-3.63, 4.47, 37.21], [-0.46, 3.58, 37.22], [1.56, 5.6, 35.59], [-1.6, 6.5, 35.59], [-0.45, 0.42, 34.76], [-0.48, 4.44, 34.75], [-2.51, 3.39, 34.01], [0.61, 2.45, 34.02], [2.63, 4.48, 32.52], [-0.49, 5.39, 32.5], [1.53, 6.51, 31.81], [1.55, 2.43, 31.83], [0.33, 0.39, 30.88], [-0.41, 3.61, 30.87]], "largest_force_eV_per_A": 0.016}, "notes_on_the_results": {"warnings": ["LaOF's bare levels, and so the dipole, are those of its partly filled plane, and may be far from a real surface's. So may the line-up, where the crystals hardly bond."]}, "run_times": ["structure search with the learned potential PET-MAD and D3 (96 atoms): 272 s on 16 vCPUs (AMD EPYC).", "r²SCAN+rVV10 potentials and edges of a bulk crystal in our DFT code, 2 runs (6 to 12 atoms): 4 to 9 s each on 16 vCPUs (AMD EPYC).", "HSE06 band edges of a bulk crystal in our DFT code, 2 runs (6 to 12 atoms): 8 to 22 s each on 16 vCPUs (AMD EPYC).", "r²SCAN+rVV10 relaxation of a slab in our DFT code, 3 runs (48 to 96 atoms): 68 to 790 s each on 16 vCPUs (AMD EPYC, Intel Xeon).", "r²SCAN+rVV10 single point of a slab in our DFT code, 3 runs (48 to 96 atoms): 17 to 302 s each on 16 vCPUs (AMD EPYC, Intel Xeon)."]}